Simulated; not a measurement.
{"material": "Fd-3m Si(111) on Pbam Pb₃O₄(110)", "family": "junctions of semiconductors and insulators", "design": {"substrate": "Pb3O4", "film": "Si", "fit": 1}, "method": "One abrupt interface between two stoichiometric slabs in vacuum, at 0 K, with the film strained to the substrate. Indices are on the axes of each space group's standard setting. Each crystal was relaxed beforehand in r²SCAN+rVV10 in VASP. The learned potential PET-MAD ranked its faces and endings, and with D3 chose the arrangement, and but for magnetic metals and some other magnets set the film's thinning and inner displacements and each slab's far face, which DFT holds as they are. r²SCAN+rVV10 in our DFT code (PAW, 480 eV, dipole correction) relaxed up to 6 Å on each side of the interface, and the same atoms of each slab alone, for up to three pairs of endings. The values are those of the pair with the highest work of separation less the cost of its two cuts, which is the potential's less what the bare slabs gain in DFT. A bare slab of diamond, Si, Ge or SiC is then run again, as a single point, from parallel and opposed spins on its atoms that lack a fourth neighbour. If that lowers it by over 0.02 J/m², the joined cell is run from the same start. A cell that spin lowers by over 0.005 J/m², and leaves with a force of over 0.3 eV/Å, is relaxed again with it, and each cell's lowest state counts. That is done for the first pair of endings, and for any other that trails it by less than the first's bare slabs gain plus 0.15 J/m², and their ranking then counts each joined cell's gain too. Band edges are those of the unstrained bulk crystals in HSE06, plus any spin–orbit shift, lined up by the atoms' potentials in each slab's middle, and followed to the interface along any field there. The spin–orbit shifts of Pb₃O₄ are HSE06's own, on that build. They're how far the whole zone's edges move, against the mean potential, when the coupling is turned on.", "check_against_measurements": {"summary": "The valence offsets were compared with published measurements on 103 pairs, whatever face was measured, and the conduction offsets on 40, many of them derived from measured gaps. They were 0.91 and 0.93 eV off (root mean square). Half of the valence offsets were within 0.38 eV, but 19 missed by over 1 eV, and the worst by 3.9 eV. Sorted afterwards, those with a face that is said to be made neutral by a partly filled plane, or with a warning of a field, did no better than predicting no change, and those with a gap of over 6 eV were about 1.2 eV off. The work and the dipole are unchecked. About a fifth of the library was added after this comparison: most of its magnets, ordered alloys and semimetals, every crystal of over 24 atoms, and those with Pr, Nd or a noble gas.", "properties": {"valence offset": {"bar": "missed, with a mean error in a change of 0.92 eV, against a bar of 0.35 and 1.76 for predicting no change", "least_change_taken_as_resolved": "0.95 eV"}, "conduction offset": {"bar": "missed, with a mean error in a change of 0.70 eV, against a bar of 0.35 and 1.42 for predicting no change", "least_change_taken_as_resolved": "0.95 eV"}}}, "known_limit": "Our DFT code often warns that a k-mesh, which is shifted off Γ, lacks the crystal's symmetry. For 107 bulk crystals with that warning, the HSE06 gaps were within 0.1 eV of VASP's. Its effect on the slabs is untested.", "warnings": ["Nothing tests how far the two crystals would react in time, or whether this interface could be grown. Other faces, endings or oxygen contents can give very different values."], "caution": "Some of these results are doubtful; see the notes after them.", "substrate": {"formula": "Pb3O4", "space_group": "Pbam", "lattice_lengths_A": [6.808, 9.883, 3.439], "face": "(110)", "cells_in_the_ending": 1, "outer_planes_before_relaxing": "Pb₂O, O at 0.5 Å, O₂ at 1.6 Å, Pb₂O at 2.0 Å", "on_the_relaxed_bare_face": "each element's outermost atom lies at a depth of 0.0 Å for O and 0.1 Å for Pb", "hse06_gap_eV": 1.72, "r2scan_rvv10_gap_without_spin_orbit_coupling_eV": 1.23, "spin_orbit_coupling_included": true, "bare_ionisation_energy_eV": 5.58, "bare_electron_affinity_eV": 3.86}, "film": {"formula": "Si", "space_group": "Fd-3m", "lattice_lengths_A": [5.431, 5.431, 5.431], "face": "(111)", "cells_in_the_ending": 1, "outer_planes_before_relaxing": "Si, Si at 0.8 Å", "note": "The lattice lengths are the unstrained crystal's, and the bare levels the strained film's.", "hse06_gap_eV": 1.12, "r2scan_rvv10_gap_without_spin_orbit_coupling_eV": 0.72, "spin_orbit_coupling_included": false, "bare_ionisation_energy_eV": 5.35, "bare_electron_affinity_eV": 4.23}, "fit": "6 cells of Si(111) on 2 of Pb₃O₄(110), with [1-21] along [001], in 82.5 Å² and 214 atoms; the film is strained by +4.2% and +3.4% in the plane and −1.5% along its normal", "values": {"valence_offset_eV": 0.21, "conduction_offset_eV": -0.39, "work_of_separation_J_per_m2": 1.67, "shortest_distance_across_A": 1.6, "interface_dipole_eV": -0.03, "alignment": "straddling (type I), with the lower conduction edge in Si and the higher valence edge in Si"}, "standard_errors": {}, "definitions": {"valence_offset_eV": "The film's valence edge less the substrate's.", "conduction_offset_eV": "The film's conduction edge less the substrate's.", "work_of_separation_J_per_m2": "The energy to part the interface into two relaxed slabs, with the film still strained.", "shortest_distance_across_A": "The shortest distance between an atom of the substrate and one of the film.", "interface_dipole_eV": "How far joining raises the film's levels against the substrate's, from where a common vacuum level puts them."}, "search": ["the learned potential PET-MAD, with D3's dispersion, relaxed 32 placings, and has a work of separation of 1.73 J/m² for this one", "Pb₃O₄ ends, before relaxing and in one cell of its face, in Pb₂O, O at 0.5 Å, O₂ at 1.6 Å, Pb₂O at 2.0 Å", "Si ends, before relaxing and in one cell of its face, in Si, Si at 0.8 Å", "the far face of Si, away from the interface, is capped with hydrogen, which the count of atoms includes"], "other_endings": [], "bonding": "shortest distance across 1.60 Å (Si–O, the film's atom first); contacts within 1.17 times their covalent radii and 0.7 Å of both atoms' shortest: Si–O 3.6 per nm² at 1.60–1.63 Å", "structure": {"cell_A": [[6.878, 0.0, 0.0], [0.0, 12.001, 0.0], [0.0, 0.0, 60.48]], "symbols": "O Pb Pb O O O Pb Pb O O O Pb Pb O O Pb Pb O O O Pb Pb O O O Pb Pb O O Pb Pb O O O Pb Pb O O O Pb Pb O O Pb Pb O O O Pb Pb O O O Pb Pb O O Pb Pb O O O Pb Pb O O O Pb Pb O O Pb Pb O O O Pb Pb O O O Pb Pb O O Pb Pb O O O Pb Pb O O O Pb Pb O O Pb Pb O O O Pb Pb O O O Pb Pb O Si Si Si Si Si Si Si Si Si Si Si Si Si Si Si Si H Si Si Si Si Si Si Si Si Si Si Si Si Si Si Si Si H Si Si Si Si Si Si Si Si Si Si Si Si Si Si Si Si H Si Si Si Si Si Si Si Si Si Si Si Si Si Si Si Si H Si Si Si Si Si Si Si Si Si Si Si Si Si Si Si Si H Si Si Si Si Si Si Si Si Si Si Si Si Si Si Si Si H", "substrate_atoms": 112, "positions_from_the_learned_potential_A": [[6.88, 10.56, 6.89], [1.72, 3.04, 7.03], [1.72, 9.08, 7.11], [1.72, 5.42, 7.39], [1.72, 1.0, 8.36], [0.0, 3.39, 8.49], [6.88, 11.63, 8.72], [0.0, 5.6, 8.73], [6.88, 7.76, 9.0], [1.72, 10.24, 9.15], [1.72, 5.71, 10.18], [1.72, 2.17, 10.51], [1.72, 8.1, 10.56], [0.0, 0.59, 10.65], [0.0, 6.72, 12.45], [1.72, 11.21, 12.57], [1.72, 5.15, 12.66], [1.72, 1.62, 12.95], [1.72, 9.09, 13.96], [0.0, 11.58, 14.12], [0.0, 7.72, 14.37], [0.0, 1.72, 14.37], [0.0, 3.87, 14.62], [1.72, 6.36, 14.78], [1.72, 1.83, 15.79], [1.72, 10.3, 16.08], [1.72, 4.24, 16.17], [0.0, 8.73, 16.29], [0.0, 2.86, 18.06], [1.72, 7.34, 18.18], [1.72, 1.28, 18.27], [1.72, 9.76, 18.56], [1.72, 5.22, 19.57], [0.0, 7.71, 19.72], [0.0, 3.86, 19.98], [0.0, 9.86, 19.98], [0.0, 0.01, 20.23], [1.72, 2.5, 20.38], [1.72, 9.97, 21.39], [1.72, 6.44, 21.69], [1.72, 0.38, 21.78], [0.0, 4.86, 21.89], [0.1, 10.97, 23.89], [1.94, 3.51, 23.46], [1.8, 9.5, 23.8], [1.67, 5.75, 24.11], [1.96, 1.43, 25.36], [6.82, 3.78, 25.82], [0.12, 11.87, 26.06], [0.18, 5.97, 25.83], [0.09, 8.08, 25.93], [2.05, 10.42, 26.09], [2.06, 5.73, 26.89], [1.82, 3.03, 27.0], [1.91, 8.57, 27.31], [0.05, 2.02, 28.23], [3.44, 10.56, 6.89], [5.16, 3.04, 7.03], [5.16, 9.08, 7.11], [5.16, 5.42, 7.39], [5.16, 1.0, 8.36], [3.44, 3.39, 8.49], [3.44, 11.63, 8.72], [3.44, 5.6, 8.73], [3.44, 7.76, 9.0], [5.16, 10.24, 9.15], [5.16, 5.71, 10.18], [5.16, 2.17, 10.51], [5.16, 8.1, 10.56], [3.44, 0.59, 10.65], [3.44, 6.72, 12.45], [5.16, 11.21, 12.57], [5.16, 5.15, 12.66], [5.16, 1.62, 12.95], [5.16, 9.09, 13.96], [3.44, 11.58, 14.12], [3.44, 7.72, 14.37], [3.44, 1.72, 14.37], [3.44, 3.87, 14.62], [5.16, 6.36, 14.78], [5.16, 1.83, 15.79], [5.16, 10.3, 16.08], [5.16, 4.24, 16.17], [3.44, 8.73, 16.29], [3.44, 2.86, 18.06], [5.16, 7.34, 18.18], [5.16, 1.28, 18.27], [5.16, 9.76, 18.56], [5.16, 5.22, 19.57], [3.44, 7.71, 19.72], [3.44, 3.86, 19.98], [3.44, 9.86, 19.98], [3.44, 0.01, 20.23], [5.16, 2.5, 20.38], [5.16, 9.97, 21.39], [5.16, 6.44, 21.69], [5.16, 0.38, 21.78], [3.44, 4.86, 21.89], [3.51, 11.07, 23.66], [5.47, 3.29, 23.94], [5.25, 9.48, 23.83], [5.41, 5.82, 24.42], [5.09, 1.46, 25.48], [3.57, 3.85, 25.04], [3.5, 11.97, 25.66], [3.47, 6.0, 25.3], [3.67, 7.98, 25.87], [5.03, 10.5, 26.01], [6.34, 6.09, 28.02], [5.04, 2.84, 27.25], [5.29, 8.8, 27.38], [3.64, 0.58, 27.98], [1.28, 0.11, 52.09], [2.42, 2.11, 51.39], [2.41, 2.1, 49.03], [3.56, 0.1, 48.3], [3.55, 0.1, 45.95], [1.26, 0.1, 45.21], [1.26, 0.1, 42.86], [2.4, 2.1, 42.12], [2.41, 2.1, 39.77], [3.55, 0.1, 39.03], [3.55, 0.1, 36.68], [1.26, 0.1, 35.95], [1.24, 0.09, 33.59], [2.39, 2.1, 32.9], [2.39, 2.1, 30.56], [3.57, 0.22, 29.57], [1.28, 0.11, 53.59], [1.28, 4.11, 52.09], [2.42, 6.11, 51.39], [2.41, 6.1, 49.03], [3.56, 4.1, 48.3], [3.55, 4.1, 45.95], [1.26, 4.1, 45.21], [1.26, 4.1, 42.86], [2.4, 6.1, 42.12], [2.41, 6.1, 39.77], [3.55, 4.1, 39.03], [3.55, 4.1, 36.68], [1.26, 4.1, 35.95], [1.26, 4.11, 33.59], [2.37, 6.11, 32.76], [2.29, 6.13, 30.34], [3.51, 4.12, 30.01], [1.28, 4.11, 53.59], [4.72, 2.11, 52.09], [5.86, 4.11, 51.39], [5.85, 4.1, 49.03], [0.12, 2.1, 48.3], [0.11, 2.1, 45.95], [4.69, 2.1, 45.21], [4.7, 2.1, 42.86], [5.84, 4.1, 42.12], [5.84, 4.1, 39.77], [0.11, 2.1, 39.03], [0.11, 2.1, 36.68], [4.69, 2.1, 35.95], [4.69, 2.09, 33.6], [5.83, 4.1, 32.91], [5.81, 4.09, 30.58], [0.08, 2.04, 29.87], [4.72, 2.11, 53.59], [1.28, 8.11, 52.09], [2.42, 10.11, 51.39], [2.41, 10.1, 49.03], [3.56, 8.1, 48.3], [3.55, 8.1, 45.95], [1.26, 8.1, 45.21], [1.26, 8.1, 42.86], [2.4, 10.1, 42.12], [2.41, 10.1, 39.77], [3.55, 8.1, 39.03], [3.55, 8.1, 36.68], [1.26, 8.1, 35.95], [1.27, 8.12, 33.57], [2.4, 10.13, 32.8], [2.4, 10.19, 30.42], [3.56, 8.15, 29.87], [1.28, 8.11, 53.59], [4.72, 6.11, 52.09], [5.86, 8.11, 51.39], [5.85, 8.1, 49.03], [0.12, 6.1, 48.3], [0.11, 6.1, 45.95], [4.69, 6.1, 45.21], [4.7, 6.1, 42.86], [5.84, 8.1, 42.12], [5.84, 8.1, 39.77], [0.11, 6.1, 39.03], [0.11, 6.1, 36.68], [4.69, 6.1, 35.95], [4.66, 6.1, 33.59], [5.84, 8.09, 32.92], [5.84, 8.1, 30.6], [6.77, 6.09, 29.59], [4.72, 6.11, 53.59], [4.72, 10.11, 52.09], [5.86, 0.11, 51.39], [5.85, 0.1, 49.03], [0.12, 10.1, 48.3], [0.11, 10.1, 45.95], [4.69, 10.1, 45.21], [4.7, 10.1, 42.86], [5.84, 0.1, 42.12], [5.84, 0.1, 39.77], [0.11, 10.1, 39.03], [0.11, 10.1, 36.68], [4.69, 10.1, 35.95], [4.68, 10.09, 33.59], [5.82, 0.08, 32.86], [5.8, 0.05, 30.5], [0.08, 10.06, 29.73], [4.72, 10.11, 53.59]], "relaxed_positions_A": [[6.88, 10.56, 6.89], [1.72, 3.04, 7.03], [1.72, 9.08, 7.11], [1.72, 5.42, 7.39], [1.72, 1.0, 8.36], [0.0, 3.39, 8.49], [6.88, 11.63, 8.72], [0.0, 5.6, 8.73], [6.88, 7.76, 9.0], [1.72, 10.24, 9.15], [1.72, 5.71, 10.18], [1.72, 2.17, 10.51], [1.72, 8.1, 10.56], [0.0, 0.59, 10.65], [0.0, 6.72, 12.45], [1.72, 11.21, 12.57], [1.72, 5.15, 12.66], [1.72, 1.62, 12.95], [1.72, 9.09, 13.96], [0.0, 11.58, 14.12], [0.0, 7.72, 14.37], [0.0, 1.72, 14.37], [0.0, 3.87, 14.62], [1.72, 6.36, 14.78], [1.72, 1.83, 15.79], [1.72, 10.3, 16.08], [1.72, 4.24, 16.17], [0.0, 8.73, 16.29], [0.0, 2.86, 18.06], [1.72, 7.34, 18.18], [1.72, 1.28, 18.27], [1.72, 9.76, 18.56], [1.72, 5.22, 19.57], [0.0, 7.71, 19.72], [0.0, 3.86, 19.98], [0.0, 9.86, 19.98], [0.0, 0.01, 20.23], [1.72, 2.5, 20.38], [1.72, 9.97, 21.39], [1.72, 6.44, 21.69], [1.72, 0.38, 21.78], [0.0, 4.86, 21.89], [0.18, 11.04, 23.91], [1.49, 3.41, 23.81], [1.86, 9.53, 23.92], [1.56, 5.81, 24.06], [2.04, 1.43, 25.51], [7.15, 3.56, 25.72], [0.2, 11.9, 26.11], [-0.07, 6.06, 25.89], [0.15, 8.4, 26.04], [2.14, 10.44, 26.11], [2.04, 6.01, 26.92], [2.02, 3.06, 27.09], [1.97, 8.48, 27.35], [0.12, 2.1, 28.24], [3.44, 10.56, 6.89], [5.16, 3.04, 7.03], [5.16, 9.08, 7.11], [5.16, 5.42, 7.39], [5.16, 1.0, 8.36], [3.44, 3.39, 8.49], [3.44, 11.63, 8.72], [3.44, 5.6, 8.73], [3.44, 7.76, 9.0], [5.16, 10.24, 9.15], [5.16, 5.71, 10.18], [5.16, 2.17, 10.51], [5.16, 8.1, 10.56], [3.44, 0.59, 10.65], [3.44, 6.72, 12.45], [5.16, 11.21, 12.57], [5.16, 5.15, 12.66], [5.16, 1.62, 12.95], [5.16, 9.09, 13.96], [3.44, 11.58, 14.12], [3.44, 7.72, 14.37], [3.44, 1.72, 14.37], [3.44, 3.87, 14.62], [5.16, 6.36, 14.78], [5.16, 1.83, 15.79], [5.16, 10.3, 16.08], [5.16, 4.24, 16.17], [3.44, 8.73, 16.29], [3.44, 2.86, 18.06], [5.16, 7.34, 18.18], [5.16, 1.28, 18.27], [5.16, 9.76, 18.56], [5.16, 5.22, 19.57], [3.44, 7.71, 19.72], [3.44, 3.86, 19.98], [3.44, 9.86, 19.98], [3.44, 0.01, 20.23], [5.16, 2.5, 20.38], [5.16, 9.97, 21.39], [5.16, 6.44, 21.69], [5.16, 0.38, 21.78], [3.44, 4.86, 21.89], [3.58, 11.08, 23.69], [4.93, 3.59, 23.47], [5.33, 9.51, 23.92], [5.01, 5.77, 24.0], [5.17, 1.4, 25.45], [3.37, 3.87, 25.15], [3.58, 11.98, 25.72], [3.31, 6.07, 25.25], [3.8, 8.02, 25.92], [5.11, 10.53, 26.04], [6.43, 6.52, 28.28], [5.31, 2.99, 26.92], [5.37, 8.86, 27.46], [3.58, 0.58, 28.04], [1.25, 0.21, 52.18], [2.39, 2.21, 51.48], [2.38, 2.2, 49.12], [3.52, 0.2, 48.39], [3.52, 0.2, 46.03], [1.22, 0.2, 45.3], [1.23, 0.2, 42.94], [2.37, 2.2, 42.21], [2.37, 2.2, 39.86], [3.52, 0.2, 39.12], [3.52, 0.2, 36.77], [1.22, 0.2, 36.03], [1.2, 0.19, 33.67], [2.37, 2.19, 32.98], [2.36, 2.17, 30.62], [3.56, 0.28, 29.62], [1.25, 0.22, 53.67], [1.25, 4.21, 52.18], [2.39, 6.21, 51.48], [2.38, 6.2, 49.12], [3.52, 4.2, 48.39], [3.52, 4.2, 46.03], [1.22, 4.2, 45.3], [1.23, 4.2, 42.94], [2.37, 6.2, 42.21], [2.37, 6.2, 39.86], [3.52, 4.2, 39.12], [3.52, 4.2, 36.77], [1.22, 4.2, 36.03], [1.23, 4.2, 33.66], [2.36, 6.2, 32.88], [2.32, 6.27, 30.43], [3.49, 4.22, 30.27], [1.25, 4.22, 53.67], [4.68, 2.21, 52.18], [5.83, 4.21, 51.48], [5.82, 4.2, 49.12], [0.09, 2.2, 48.39], [0.08, 2.2, 46.03], [4.66, 2.2, 45.3], [4.67, 2.2, 42.94], [5.81, 4.2, 42.21], [5.81, 4.2, 39.86], [0.08, 2.2, 39.12], [0.08, 2.2, 36.77], [4.66, 2.2, 36.03], [4.67, 2.18, 33.68], [5.78, 4.19, 32.96], [5.84, 4.18, 30.58], [0.06, 2.12, 29.86], [4.69, 2.22, 53.67], [1.25, 8.21, 52.18], [2.39, 10.21, 51.48], [2.38, 10.2, 49.12], [3.52, 8.2, 48.39], [3.52, 8.2, 46.03], [1.22, 8.2, 45.3], [1.23, 8.2, 42.94], [2.37, 10.21, 42.21], [2.37, 10.2, 39.86], [3.52, 8.2, 39.12], [3.52, 8.2, 36.77], [1.22, 8.2, 36.03], [1.24, 8.22, 33.66], [2.37, 10.23, 32.87], [2.38, 10.29, 30.48], [3.61, 8.29, 29.96], [1.25, 8.22, 53.67], [4.68, 6.21, 52.18], [5.83, 8.21, 51.48], [5.82, 8.2, 49.12], [0.09, 6.2, 48.39], [0.08, 6.2, 46.03], [4.66, 6.2, 45.3], [4.67, 6.2, 42.94], [5.81, 8.2, 42.21], [5.81, 8.2, 39.86], [0.08, 6.2, 39.12], [0.08, 6.2, 36.77], [4.66, 6.2, 36.03], [4.65, 6.2, 33.68], [5.79, 8.22, 33.06], [5.85, 8.26, 30.76], [6.8, 6.28, 29.81], [4.69, 6.22, 53.67], [4.68, 10.21, 52.18], [5.83, 0.21, 51.48], [5.82, 0.2, 49.12], [0.09, 10.2, 48.39], [0.08, 10.2, 46.03], [4.66, 10.21, 45.3], [4.67, 10.2, 42.94], [5.81, 0.2, 42.21], [5.81, 0.2, 39.86], [0.08, 10.21, 39.12], [0.08, 10.2, 36.77], [4.66, 10.21, 36.03], [4.64, 10.22, 33.7], [5.79, 0.18, 32.9], [5.81, 0.12, 30.53], [0.08, 10.13, 29.78], [4.69, 10.22, 53.67]], "largest_force_eV_per_A": 0.051}, "spins_of_the_dangling_bonds": ["from a start with opposed spins, and in our DFT code's spheres, the 6 atoms with dangling bonds on Si's joining face keep 0.25 µB, of both signs, when it's bare, and next to none in the joined cell", "spin on the dangling bonds of its joining face lowers Si's bare slab by 0.19 J/m², once it's relaxed again", "starting the dangling bonds with spin lowers the joined cell by next to nothing"], "notes_on_the_results": {"warnings": ["Alone, the slab of Si isn't fully reconstructed, and only its spins keep states out of the depths of its gap. Its bare levels, the dipole and the work may therefore be far from a real surface's, and so may the line-up where the crystals hardly bond.", "The joined cell has rearranged, moving an atom of O in Pb₃O₄ by 1.9 Å, and another search could end elsewhere.", "The crystals have begun to react or mix, and the values include that. These atoms have lost at least half of their shortest bonds to their own crystal, and are bonded to the other: 1 O of Pb₃O₄ (from Pb to Si).", "The dangling bonds' spins were started only in the collinear ways that the method names, on structures that were found without them. r²SCAN often favours magnetism too much, and the real face may have none.", "The comparison with measurements had no search of the whole zone, and took every spin–orbit shift from r²SCAN, so it doesn't test how the edges of Pb₃O₄ are found here."]}, "run_times": ["structure search with the learned potential PET-MAD and D3 (214 atoms): 341 s on 16 vCPUs (Intel Xeon).", "r²SCAN+rVV10 potentials and edges of a bulk crystal in our DFT code, 2 runs (2 to 14 atoms): 5 to 8 s each on 16 vCPUs (AMD EPYC, Intel Xeon).", "HSE06 band edges of a bulk crystal in our DFT code, 2 runs (2 to 14 atoms): 6 to 11 s each on 16 vCPUs (Intel Xeon).", "r²SCAN+rVV10 relaxation of a slab in our DFT code, 3 runs (102 to 214 atoms): 46 to 1,862 s each on 16 vCPUs (Intel Xeon).", "r²SCAN+rVV10 single point of a slab in our DFT code, 3 runs (102 to 214 atoms): 50 to 347 s each on 16 vCPUs (AMD EPYC, Intel Xeon).", "r²SCAN+rVV10 single point of a slab, from further starts of its spins, in our DFT code, 3 runs (102 atoms): 72 to 220 s each on 16 vCPUs (AMD EPYC, Intel Xeon).", "r²SCAN+rVV10 relaxation of a slab, from further starts of its spins, in our DFT code (102 atoms): 155 s on 16 vCPUs (AMD EPYC).", "r²SCAN+rVV10 single point of a slab, from further starts of its spins, in our DFT code (214 atoms): 524 s on 60 vCPUs (Intel Xeon).", "HSE06 band edges of Pb₃O₄, at listed points and over the zone, in our DFT code (14 atoms): 12 s on 16 vCPUs (AMD EPYC).", "HSE06 band edges of Pb₃O₄ over the zone, without and with spin–orbit coupling, each started from r²SCAN, in our DFT code (14 atoms): 96 s on 16 vCPUs (Intel Xeon).", "HSE06 band edges of Si, at listed points and over the zone, in our DFT code (2 atoms): 7 s on 16 vCPUs (AMD EPYC)."]}